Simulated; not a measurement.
{"series": "Thermal ALD from Rh(C2H4)2(acac) and O2 and then H2", "what_changes": "the film or its face", "about": "These values are gathered from the members' own records, and the series may have further members that aren't given here. A pair of members is compared in the methods that have both. The methods disagree on it if two put it in opposite orders, each by more than any stated margin, and it's otherwise too close to tell if one is within that margin. Signs are counted likewise. A percentage is null where the mean size is within the margin. Agreement between methods doesn't show that they're right.", "quantities": [{"quantity": "the lowest temperature at which the film grows, limited or not, in K", "methods_and_checks": ["Our own mean-field simulations of thermal ALD on one face of the film, every 25 °C from 50 to 650 °C, with rate constants from plane-wave DFT: rev-vdW-DF2's structures and vibrations, and each functional's single points. Doses are 10 Pa of the precursor for 2 s and 100 Pa of each co-reactant for 10 s. optB88-vdW is close kin to rev-vdW-DF2, and RPBE has no dispersion, which can give a molecule a false barrier to landing. The model has only the film's own surface and buries free carbon only where a quantity says so, so it can miss the decomposition that ends a real window. It assumes that by-products never return, so that an uphill cycle can run, that a dose of Si or B limits itself, and that just one layer of a compound film can react in a cycle, and mixes freely. It also assumes that H and a co-reactant's own species don't crowd the precursor's, though in DFT's layers they do. Many windows rest on that, so a note gives rev-vdW-DF2's value with shared crowding where it differs. Each cycle has its own list of steps, whose choice can change a carbon-bearing precursor's growth hundreds of times, and decide whether there is any. A full layer can jam, since a step's products need their whole size in it, which can give a false lack of growth. Growth can be very sensitive to those sizes: making one residue 7% smaller cut one cycle's a hundredfold, and giving fragments that differ only in H their own sizes, in place of one, moved some onsets by over 200 K, in several functionals alike. Growth counts as the film's where it's near its composition, the precursor doesn't go on depositing with its residues, and no one foreign solid stays favoured, with over one atom a nm² of its foreign elements on the face, through all the doses (in unlimited growth, the precursor's) of the last cycle, or of most of the last ones where they swing. One usually is after some dose, so a real film may be impure. Growth doesn't count as self-limited where a longer dose of the precursor, or of a co-reactant with Al or Zn, was found to raise the deposit steeply, to several layers. All four functionals put every checked deposition from a halide, a carbonyl or RuO4 too far uphill, by about half of its enthalpy's mean size, so a lack of growth, or etching, may be false even where they agree. This model missed our pass mark against published processes (70% of each outcome right, and temperatures within 50 K, better than guessing their median and 75% in order). So did an earlier version, whose cases guided its changes. It ran at its own doses, on flat faces, and is fitted to no case, but wasn't built blind to any. Growth counted, self-limited or not, at any temperature that the paper tried, unless one foreign solid stayed favoured. The figures are rev-vdW-DF2's. Its new cases are too few for a pass. Of 6 processes that grew the metal, it grew it in 3, but all of those are just old cases with one more dose. In 6 that grew an oxide or a nitride, it grew no metal, but nothing else either. For 7 precursors, its temperatures of decomposition were a mean 219 K from the published ones (42% of the absolute temperature; +162 K with its sign), or 120 K (23%; +40 K) if their carbon can become graphite, against 85 K for guessing their median. Many of the published ones are only upper bounds, and one is disputed. On the old cases, which are no test of the changes, it grew the metal in 19 of the 24 that did (RPBE in 4, and rev-vdW-DF2 in 2 if every adsorbate crowds every other), and wrongly in 3 of the 11 that didn't. It was off by 78 K (16%; +58 K) in 18 lowest reported temperatures of growth, against 47 K for guessing, and by 267 K (50%; +255 K) in 8 of decomposition, or 126 K (24%; +37 K) with graphite, against 86 K. Temperatures outside 50 to 650 °C count as those ends, and without graphite 9 of the 15 precursors didn't decompose below 650 °C. Most of the processes that grew the metal burn the ligands of Ru, Rh or Ir, and none confirms the model's growth from a chloride, or of a silicide or an aluminide. The model also missed our pass mark on published processes for Co, Cu, Ni, Pt, W and four nitrides, with no silicide or aluminide among them. They were listed beforehand, but the model was then changed after runs on closely related cycles, and a few weren't calculated. In rev-vdW-DF2 it grew the metal in 13 of 15 that did (7 if every adsorbate crowds every other, and 4 in RPBE), though two of those were only a Cu precursor's own decomposition. The count stayed at 13 until more of nitrogen's steps were added, which made it 14, but that came after these results had been seen, so the gain is no test. It grew the metal in just 2 of 12 more that had been set aside as poorer tests. It grew a conducting nitride in 2 of 10 that did, and only from 450 °C. Of 28 that gave an oxide, another nitride or nothing, it wrongly grew the conductor in 11 (4 with that crowding), and nothing in 14. With O₂ or O₃ as the only co-reactant, all 12 processes of Co, Cu, Ni and W really gave oxides, but it gave the metal in 7. It was off by a mean 122 K (23% of the absolute temperature; +89 K with its sign) in 11 lowest reported temperatures of growth, most of all on the nitrides, against 79 K for guessing their median. In 11 temperatures of decomposition, many only bounds and none on Cu or Ni, it was off by 264 K (51%; +264 K), or 135 K (26%; +84 K) with graphite, against 66 K. Those figures count as 650 °C the 2 that didn't grow below that, and the 7 that didn't decompose (1 with graphite)."], "members": [{"member": "Rh(100)", "note": "None up to 923 K in RPBE. With shared crowding, 373 K. At 250 °C rev-vdW-DF2 favours solid C after Rh(C2H4)2(acac), by 0.66 eV an atom; and RhO2 after O2, by 0.48 eV an atom. The model keeps such atoms on top, for another dose to remove, so a real film may be less pure, or that solid. The precursor's carbon has no sink in the model's main runs, so any that stays shuts the face, and limits the growth by assumption. A lack of deposition by the precursor alone, or a window's upper end, is therefore no sign that it's stable. In the other limit, if its carbon can also become graphite with no barrier, which may be too easy, the precursor alone first goes on depositing at 175 °C in rev-vdW-DF2. Only bare C atoms and chains become graphite, so any other fragments can jam the face, and delay that by over 100 K. RhO2 leaves as fast as its vapour pressure in the model allows at 350 to 425 °C in RPBE. That rate is an upper bound, and the pressure can be several powers of ten off, so any etching, onset or end of growth there is unsure. Up to 400 °C the film is etched as RhO2 in only some functionals (375 to 400 °C in RPBE), so that may be their error. At 375 °C that gas's vapour pressure is about 1e-17 Pa in rev-vdW-DF2, 1e-23 Pa in r²SCAN+rVV10, 1e-18 Pa in optB88-vdW and 1e-5 Pa in RPBE. Near or below the simulated amounts of O*, DFT's layers rebuild the face or react, so their saturation is unsure, and a real face may go on reacting.", "rev-vdW-DF2": 348.0, "r²SCAN+rVV10": 348.0, "optB88-vdW": 373.0}, {"member": "Rh(111)", "note": "None up to 923 K in RPBE. With shared crowding, 448 K. The cycles already deposit from 348 K in rev-vdW-DF2 (solid C), and only the favouring of that solid keeps this from counting. How much of it would form wasn't calculated. At 250 °C rev-vdW-DF2 favours solid C after Rh(C2H4)2(acac), by 1.03 eV an atom; and RhO2 after O2, by 0.38 eV an atom. The model keeps such atoms on top, for another dose to remove, so a real film may be less pure, or that solid. The precursor's carbon has no sink in the model's main runs, so any that stays shuts the face, and limits the growth by assumption. A lack of deposition by the precursor alone, or a window's upper end, is therefore no sign that it's stable. In the other limit, if its carbon can also become graphite with no barrier, which may be too easy, the precursor alone first goes on depositing at 150 °C in rev-vdW-DF2. Only bare C atoms and chains become graphite, so any other fragments can jam the face, and delay that by over 100 K. RhO2 leaves as fast as its vapour pressure in the model allows at 350 to 400 °C in RPBE. That rate is an upper bound, and the pressure can be several powers of ten off, so any etching, onset or end of growth there is unsure. Up to 400 °C the film is etched as RhO2 in only some functionals (375 to 400 °C in RPBE), so that may be their error. At 375 °C that gas's vapour pressure is about 1e-17 Pa in rev-vdW-DF2, 1e-23 Pa in r²SCAN+rVV10, 1e-18 Pa in optB88-vdW and 1e-5 Pa in RPBE.", "rev-vdW-DF2": 373.0, "r²SCAN+rVV10": 373.0, "optB88-vdW": 348.0}, {"member": "Rh(211)", "note": "None up to 923 K in RPBE. With shared crowding, 398 K. At 250 °C rev-vdW-DF2 favours solid C after Rh(C2H4)2(acac), by 0.89 eV an atom; and RhO2 after O2, by 0.48 eV an atom. The model keeps such atoms on top, for another dose to remove, so a real film may be less pure, or that solid. In the model all sites are alike, and each fragment and top has the best place that was found, so on this face every site can act as the step's edge, and the terraces have no paths of their own. The precursor's carbon has no sink in the model's main runs, so any that stays shuts the face, and limits the growth by assumption. A lack of deposition by the precursor alone, or a window's upper end, is therefore no sign that it's stable. In the other limit, if its carbon can also become graphite with no barrier, which may be too easy, the precursor alone first goes on depositing at 150 °C in rev-vdW-DF2. Only bare C atoms and chains become graphite, so any other fragments can jam the face, and delay that by over 100 K. RhO2 leaves as fast as its vapour pressure in the model allows at 350 to 425 °C in RPBE. That rate is an upper bound, and the pressure can be several powers of ten off, so any etching, onset or end of growth there is unsure. At 50 °C in RPBE the cycles don't settle, but swing, and their mean is given. Such swings need the model's uniform layer, and may not be real. Up to 400 °C the film is etched as RhO2 in only some functionals (375 to 400 °C in RPBE), so that may be their error. At 375 °C that gas's vapour pressure is about 1e-17 Pa in rev-vdW-DF2, 1e-23 Pa in r²SCAN+rVV10, 1e-18 Pa in optB88-vdW and 1e-5 Pa in RPBE. Near or below the simulated amounts of C* and O*, DFT's layers rebuild the face or react, so their saturation is unsure, and a real face may go on reacting.", "rev-vdW-DF2": 348.0, "r²SCAN+rVV10": 348.0, "optB88-vdW": 348.0}], "agreement": {"margin": 25.0, "all methods": {"on_each_member's_sign": {"agree": 3, "disagree": 0}, "on_each_pair's_order": {"agree": 0, "disagree": 0, "too_close_to_tell": 3}}, "r²SCAN+rVV10 against rev-vdW-DF2": {"on_each_member's_sign": {"agree": 3, "disagree": 0}, "on_each_pair's_order": {"agree": 0, "disagree": 0, "too_close_to_tell": 3}, "mean_difference": 0.0, "mean_absolute_difference_as_percent_of_the_mean_size": 0.0, "mean_absolute_difference_in_changes_between_members_as_percent_of_their_mean_size": null}, "optB88-vdW against rev-vdW-DF2": {"on_each_member's_sign": {"agree": 3, "disagree": 0}, "on_each_pair's_order": {"agree": 0, "disagree": 0, "too_close_to_tell": 3}, "mean_difference": 0.0, "mean_absolute_difference_as_percent_of_the_mean_size": 4.7, "mean_absolute_difference_in_changes_between_members_as_percent_of_their_mean_size": null}}}, {"quantity": "the lowest temperature at which one dose of the precursor by itself leaves a C atom a nm² in broken ligands, in K", "methods_and_checks": ["Our own mean-field simulations of thermal ALD on one face of the film, every 25 °C from 50 to 650 °C, with rate constants from plane-wave DFT: rev-vdW-DF2's structures and vibrations, and each functional's single points. Doses are 10 Pa of the precursor for 2 s and 100 Pa of each co-reactant for 10 s. optB88-vdW is close kin to rev-vdW-DF2, and RPBE has no dispersion, which can give a molecule a false barrier to landing. The model has only the film's own surface and buries free carbon only where a quantity says so, so it can miss the decomposition that ends a real window. It assumes that by-products never return, so that an uphill cycle can run, that a dose of Si or B limits itself, and that just one layer of a compound film can react in a cycle, and mixes freely. It also assumes that H and a co-reactant's own species don't crowd the precursor's, though in DFT's layers they do. Many windows rest on that, so a note gives rev-vdW-DF2's value with shared crowding where it differs. Each cycle has its own list of steps, whose choice can change a carbon-bearing precursor's growth hundreds of times, and decide whether there is any. A full layer can jam, since a step's products need their whole size in it, which can give a false lack of growth. Growth can be very sensitive to those sizes: making one residue 7% smaller cut one cycle's a hundredfold, and giving fragments that differ only in H their own sizes, in place of one, moved some onsets by over 200 K, in several functionals alike. Growth counts as the film's where it's near its composition, the precursor doesn't go on depositing with its residues, and no one foreign solid stays favoured, with over one atom a nm² of its foreign elements on the face, through all the doses (in unlimited growth, the precursor's) of the last cycle, or of most of the last ones where they swing. One usually is after some dose, so a real film may be impure. Growth doesn't count as self-limited where a longer dose of the precursor, or of a co-reactant with Al or Zn, was found to raise the deposit steeply, to several layers. All four functionals put every checked deposition from a halide, a carbonyl or RuO4 too far uphill, by about half of its enthalpy's mean size, so a lack of growth, or etching, may be false even where they agree. This model missed our pass mark against published processes (70% of each outcome right, and temperatures within 50 K, better than guessing their median and 75% in order). So did an earlier version, whose cases guided its changes. It ran at its own doses, on flat faces, and is fitted to no case, but wasn't built blind to any. Growth counted, self-limited or not, at any temperature that the paper tried, unless one foreign solid stayed favoured. The figures are rev-vdW-DF2's. Its new cases are too few for a pass. Of 6 processes that grew the metal, it grew it in 3, but all of those are just old cases with one more dose. In 6 that grew an oxide or a nitride, it grew no metal, but nothing else either. For 7 precursors, its temperatures of decomposition were a mean 219 K from the published ones (42% of the absolute temperature; +162 K with its sign), or 120 K (23%; +40 K) if their carbon can become graphite, against 85 K for guessing their median. Many of the published ones are only upper bounds, and one is disputed. On the old cases, which are no test of the changes, it grew the metal in 19 of the 24 that did (RPBE in 4, and rev-vdW-DF2 in 2 if every adsorbate crowds every other), and wrongly in 3 of the 11 that didn't. It was off by 78 K (16%; +58 K) in 18 lowest reported temperatures of growth, against 47 K for guessing, and by 267 K (50%; +255 K) in 8 of decomposition, or 126 K (24%; +37 K) with graphite, against 86 K. Temperatures outside 50 to 650 °C count as those ends, and without graphite 9 of the 15 precursors didn't decompose below 650 °C. Most of the processes that grew the metal burn the ligands of Ru, Rh or Ir, and none confirms the model's growth from a chloride, or of a silicide or an aluminide. The model also missed our pass mark on published processes for Co, Cu, Ni, Pt, W and four nitrides, with no silicide or aluminide among them. They were listed beforehand, but the model was then changed after runs on closely related cycles, and a few weren't calculated. In rev-vdW-DF2 it grew the metal in 13 of 15 that did (7 if every adsorbate crowds every other, and 4 in RPBE), though two of those were only a Cu precursor's own decomposition. The count stayed at 13 until more of nitrogen's steps were added, which made it 14, but that came after these results had been seen, so the gain is no test. It grew the metal in just 2 of 12 more that had been set aside as poorer tests. It grew a conducting nitride in 2 of 10 that did, and only from 450 °C. Of 28 that gave an oxide, another nitride or nothing, it wrongly grew the conductor in 11 (4 with that crowding), and nothing in 14. With O₂ or O₃ as the only co-reactant, all 12 processes of Co, Cu, Ni and W really gave oxides, but it gave the metal in 7. It was off by a mean 122 K (23% of the absolute temperature; +89 K with its sign) in 11 lowest reported temperatures of growth, most of all on the nitrides, against 79 K for guessing their median. In 11 temperatures of decomposition, many only bounds and none on Cu or Ni, it was off by 264 K (51%; +264 K), or 135 K (26%; +84 K) with graphite, against 66 K. Those figures count as 650 °C the 2 that didn't grow below that, and the 7 that didn't decompose (1 with graphite)."], "members": [{"member": "Rh(100)", "note": "None up to 923 K in RPBE. Perhaps lower in rev-vdW-DF2, r²SCAN+rVV10 and optB88-vdW. The precursor's carbon has no sink in the model's main runs, so any that stays shuts the face, and limits the growth by assumption. A lack of deposition by the precursor alone, or a window's upper end, is therefore no sign that it's stable. In the other limit, if its carbon can also become graphite with no barrier, which may be too easy, the precursor alone first goes on depositing at 175 °C in rev-vdW-DF2. Only bare C atoms and chains become graphite, so any other fragments can jam the face, and delay that by over 100 K. Near or below the simulated amounts of O*, DFT's layers rebuild the face or react, so their saturation is unsure, and a real face may go on reacting.", "rev-vdW-DF2": 323.0, "r²SCAN+rVV10": 323.0, "optB88-vdW": 323.0}, {"member": "Rh(111)", "note": "None up to 923 K in RPBE. Perhaps lower in rev-vdW-DF2, r²SCAN+rVV10 and optB88-vdW. The precursor's carbon has no sink in the model's main runs, so any that stays shuts the face, and limits the growth by assumption. A lack of deposition by the precursor alone, or a window's upper end, is therefore no sign that it's stable. In the other limit, if its carbon can also become graphite with no barrier, which may be too easy, the precursor alone first goes on depositing at 150 °C in rev-vdW-DF2. Only bare C atoms and chains become graphite, so any other fragments can jam the face, and delay that by over 100 K.", "rev-vdW-DF2": 323.0, "r²SCAN+rVV10": 323.0, "optB88-vdW": 323.0}, {"member": "Rh(211)", "note": "None up to 923 K in RPBE. Perhaps lower in rev-vdW-DF2, r²SCAN+rVV10 and optB88-vdW. In the model all sites are alike, and each fragment and top has the best place that was found, so on this face every site can act as the step's edge, and the terraces have no paths of their own. The precursor's carbon has no sink in the model's main runs, so any that stays shuts the face, and limits the growth by assumption. A lack of deposition by the precursor alone, or a window's upper end, is therefore no sign that it's stable. In the other limit, if its carbon can also become graphite with no barrier, which may be too easy, the precursor alone first goes on depositing at 150 °C in rev-vdW-DF2. Only bare C atoms and chains become graphite, so any other fragments can jam the face, and delay that by over 100 K. Near or below the simulated amounts of C* and O*, DFT's layers rebuild the face or react, so their saturation is unsure, and a real face may go on reacting.", "rev-vdW-DF2": 323.0, "r²SCAN+rVV10": 323.0, "optB88-vdW": 323.0}], "agreement": {"margin": 25.0, "all methods": {"on_each_member's_sign": {"agree": 3, "disagree": 0}, "on_each_pair's_order": {"agree": 0, "disagree": 0, "too_close_to_tell": 3}}, "r²SCAN+rVV10 against rev-vdW-DF2": {"on_each_member's_sign": {"agree": 3, "disagree": 0}, "on_each_pair's_order": {"agree": 0, "disagree": 0, "too_close_to_tell": 3}, "mean_difference": 0.0, "mean_absolute_difference_as_percent_of_the_mean_size": 0.0, "mean_absolute_difference_in_changes_between_members_as_percent_of_their_mean_size": null}, "optB88-vdW against rev-vdW-DF2": {"on_each_member's_sign": {"agree": 3, "disagree": 0}, "on_each_pair's_order": {"agree": 0, "disagree": 0, "too_close_to_tell": 3}, "mean_difference": 0.0, "mean_absolute_difference_as_percent_of_the_mean_size": 0.0, "mean_absolute_difference_in_changes_between_members_as_percent_of_their_mean_size": null}}}, {"quantity": "the lowest temperature at which the precursor by itself goes on depositing if its carbon can also become graphite with no barrier, in K", "methods_and_checks": ["Our own mean-field simulations of thermal ALD on one face of the film, every 25 °C from 50 to 650 °C, with rate constants from plane-wave DFT: rev-vdW-DF2's structures and vibrations, and each functional's single points. Doses are 10 Pa of the precursor for 2 s and 100 Pa of each co-reactant for 10 s. optB88-vdW is close kin to rev-vdW-DF2, and RPBE has no dispersion, which can give a molecule a false barrier to landing. The model has only the film's own surface and buries free carbon only where a quantity says so, so it can miss the decomposition that ends a real window. It assumes that by-products never return, so that an uphill cycle can run, that a dose of Si or B limits itself, and that just one layer of a compound film can react in a cycle, and mixes freely. It also assumes that H and a co-reactant's own species don't crowd the precursor's, though in DFT's layers they do. Many windows rest on that, so a note gives rev-vdW-DF2's value with shared crowding where it differs. Each cycle has its own list of steps, whose choice can change a carbon-bearing precursor's growth hundreds of times, and decide whether there is any. A full layer can jam, since a step's products need their whole size in it, which can give a false lack of growth. Growth can be very sensitive to those sizes: making one residue 7% smaller cut one cycle's a hundredfold, and giving fragments that differ only in H their own sizes, in place of one, moved some onsets by over 200 K, in several functionals alike. Growth counts as the film's where it's near its composition, the precursor doesn't go on depositing with its residues, and no one foreign solid stays favoured, with over one atom a nm² of its foreign elements on the face, through all the doses (in unlimited growth, the precursor's) of the last cycle, or of most of the last ones where they swing. One usually is after some dose, so a real film may be impure. Growth doesn't count as self-limited where a longer dose of the precursor, or of a co-reactant with Al or Zn, was found to raise the deposit steeply, to several layers. All four functionals put every checked deposition from a halide, a carbonyl or RuO4 too far uphill, by about half of its enthalpy's mean size, so a lack of growth, or etching, may be false even where they agree. This model missed our pass mark against published processes (70% of each outcome right, and temperatures within 50 K, better than guessing their median and 75% in order). So did an earlier version, whose cases guided its changes. It ran at its own doses, on flat faces, and is fitted to no case, but wasn't built blind to any. Growth counted, self-limited or not, at any temperature that the paper tried, unless one foreign solid stayed favoured. The figures are rev-vdW-DF2's. Its new cases are too few for a pass. Of 6 processes that grew the metal, it grew it in 3, but all of those are just old cases with one more dose. In 6 that grew an oxide or a nitride, it grew no metal, but nothing else either. For 7 precursors, its temperatures of decomposition were a mean 219 K from the published ones (42% of the absolute temperature; +162 K with its sign), or 120 K (23%; +40 K) if their carbon can become graphite, against 85 K for guessing their median. Many of the published ones are only upper bounds, and one is disputed. On the old cases, which are no test of the changes, it grew the metal in 19 of the 24 that did (RPBE in 4, and rev-vdW-DF2 in 2 if every adsorbate crowds every other), and wrongly in 3 of the 11 that didn't. It was off by 78 K (16%; +58 K) in 18 lowest reported temperatures of growth, against 47 K for guessing, and by 267 K (50%; +255 K) in 8 of decomposition, or 126 K (24%; +37 K) with graphite, against 86 K. Temperatures outside 50 to 650 °C count as those ends, and without graphite 9 of the 15 precursors didn't decompose below 650 °C. Most of the processes that grew the metal burn the ligands of Ru, Rh or Ir, and none confirms the model's growth from a chloride, or of a silicide or an aluminide. The model also missed our pass mark on published processes for Co, Cu, Ni, Pt, W and four nitrides, with no silicide or aluminide among them. They were listed beforehand, but the model was then changed after runs on closely related cycles, and a few weren't calculated. In rev-vdW-DF2 it grew the metal in 13 of 15 that did (7 if every adsorbate crowds every other, and 4 in RPBE), though two of those were only a Cu precursor's own decomposition. The count stayed at 13 until more of nitrogen's steps were added, which made it 14, but that came after these results had been seen, so the gain is no test. It grew the metal in just 2 of 12 more that had been set aside as poorer tests. It grew a conducting nitride in 2 of 10 that did, and only from 450 °C. Of 28 that gave an oxide, another nitride or nothing, it wrongly grew the conductor in 11 (4 with that crowding), and nothing in 14. With O₂ or O₃ as the only co-reactant, all 12 processes of Co, Cu, Ni and W really gave oxides, but it gave the metal in 7. It was off by a mean 122 K (23% of the absolute temperature; +89 K with its sign) in 11 lowest reported temperatures of growth, most of all on the nitrides, against 79 K for guessing their median. In 11 temperatures of decomposition, many only bounds and none on Cu or Ni, it was off by 264 K (51%; +264 K), or 135 K (26%; +84 K) with graphite, against 66 K. Those figures count as 650 °C the 2 that didn't grow below that, and the 7 that didn't decompose (1 with graphite)."], "members": [{"member": "Rh(100)", "note": "No temperature can be given in RPBE. The precursor's carbon has no sink in the model's main runs, so any that stays shuts the face, and limits the growth by assumption. A lack of deposition by the precursor alone, or a window's upper end, is therefore no sign that it's stable. In the other limit, if its carbon can also become graphite with no barrier, which may be too easy, the precursor alone first goes on depositing at 175 °C in rev-vdW-DF2. Only bare C atoms and chains become graphite, so any other fragments can jam the face, and delay that by over 100 K. Near or below the simulated amounts of O*, DFT's layers rebuild the face or react, so their saturation is unsure, and a real face may go on reacting.", "rev-vdW-DF2": 448.0, "r²SCAN+rVV10": 473.0, "optB88-vdW": 423.0}, {"member": "Rh(111)", "note": "No temperature can be given in RPBE. The precursor's carbon has no sink in the model's main runs, so any that stays shuts the face, and limits the growth by assumption. A lack of deposition by the precursor alone, or a window's upper end, is therefore no sign that it's stable. In the other limit, if its carbon can also become graphite with no barrier, which may be too easy, the precursor alone first goes on depositing at 150 °C in rev-vdW-DF2. Only bare C atoms and chains become graphite, so any other fragments can jam the face, and delay that by over 100 K.", "rev-vdW-DF2": 423.0, "r²SCAN+rVV10": 448.0, "optB88-vdW": 423.0}, {"member": "Rh(211)", "note": "No temperature can be given in RPBE. In the model all sites are alike, and each fragment and top has the best place that was found, so on this face every site can act as the step's edge, and the terraces have no paths of their own. The precursor's carbon has no sink in the model's main runs, so any that stays shuts the face, and limits the growth by assumption. A lack of deposition by the precursor alone, or a window's upper end, is therefore no sign that it's stable. In the other limit, if its carbon can also become graphite with no barrier, which may be too easy, the precursor alone first goes on depositing at 150 °C in rev-vdW-DF2. Only bare C atoms and chains become graphite, so any other fragments can jam the face, and delay that by over 100 K. Near or below the simulated amounts of C* and O*, DFT's layers rebuild the face or react, so their saturation is unsure, and a real face may go on reacting.", "rev-vdW-DF2": 423.0, "r²SCAN+rVV10": 448.0, "optB88-vdW": 423.0}], "agreement": {"margin": 25.0, "all methods": {"on_each_member's_sign": {"agree": 3, "disagree": 0}, "on_each_pair's_order": {"agree": 0, "disagree": 0, "too_close_to_tell": 3}}, "r²SCAN+rVV10 against rev-vdW-DF2": {"on_each_member's_sign": {"agree": 3, "disagree": 0}, "on_each_pair's_order": {"agree": 0, "disagree": 0, "too_close_to_tell": 3}, "mean_difference": 25.0, "mean_absolute_difference_as_percent_of_the_mean_size": 5.8, "mean_absolute_difference_in_changes_between_members_as_percent_of_their_mean_size": null}, "optB88-vdW against rev-vdW-DF2": {"on_each_member's_sign": {"agree": 3, "disagree": 0}, "on_each_pair's_order": {"agree": 0, "disagree": 0, "too_close_to_tell": 3}, "mean_difference": -8.33, "mean_absolute_difference_as_percent_of_the_mean_size": 1.9, "mean_absolute_difference_in_changes_between_members_as_percent_of_their_mean_size": null}}}, {"quantity": "the width of the film's window of self-limited growth up to 400 °C, in K (25 for each temperature in it)", "methods_and_checks": ["Our own mean-field simulations of thermal ALD on one face of the film, every 25 °C from 50 to 650 °C, with rate constants from plane-wave DFT: rev-vdW-DF2's structures and vibrations, and each functional's single points. Doses are 10 Pa of the precursor for 2 s and 100 Pa of each co-reactant for 10 s. optB88-vdW is close kin to rev-vdW-DF2, and RPBE has no dispersion, which can give a molecule a false barrier to landing. The model has only the film's own surface and buries free carbon only where a quantity says so, so it can miss the decomposition that ends a real window. It assumes that by-products never return, so that an uphill cycle can run, that a dose of Si or B limits itself, and that just one layer of a compound film can react in a cycle, and mixes freely. It also assumes that H and a co-reactant's own species don't crowd the precursor's, though in DFT's layers they do. Many windows rest on that, so a note gives rev-vdW-DF2's value with shared crowding where it differs. Each cycle has its own list of steps, whose choice can change a carbon-bearing precursor's growth hundreds of times, and decide whether there is any. A full layer can jam, since a step's products need their whole size in it, which can give a false lack of growth. Growth can be very sensitive to those sizes: making one residue 7% smaller cut one cycle's a hundredfold, and giving fragments that differ only in H their own sizes, in place of one, moved some onsets by over 200 K, in several functionals alike. Growth counts as the film's where it's near its composition, the precursor doesn't go on depositing with its residues, and no one foreign solid stays favoured, with over one atom a nm² of its foreign elements on the face, through all the doses (in unlimited growth, the precursor's) of the last cycle, or of most of the last ones where they swing. One usually is after some dose, so a real film may be impure. Growth doesn't count as self-limited where a longer dose of the precursor, or of a co-reactant with Al or Zn, was found to raise the deposit steeply, to several layers. All four functionals put every checked deposition from a halide, a carbonyl or RuO4 too far uphill, by about half of its enthalpy's mean size, so a lack of growth, or etching, may be false even where they agree. This model missed our pass mark against published processes (70% of each outcome right, and temperatures within 50 K, better than guessing their median and 75% in order). So did an earlier version, whose cases guided its changes. It ran at its own doses, on flat faces, and is fitted to no case, but wasn't built blind to any. Growth counted, self-limited or not, at any temperature that the paper tried, unless one foreign solid stayed favoured. The figures are rev-vdW-DF2's. Its new cases are too few for a pass. Of 6 processes that grew the metal, it grew it in 3, but all of those are just old cases with one more dose. In 6 that grew an oxide or a nitride, it grew no metal, but nothing else either. For 7 precursors, its temperatures of decomposition were a mean 219 K from the published ones (42% of the absolute temperature; +162 K with its sign), or 120 K (23%; +40 K) if their carbon can become graphite, against 85 K for guessing their median. Many of the published ones are only upper bounds, and one is disputed. On the old cases, which are no test of the changes, it grew the metal in 19 of the 24 that did (RPBE in 4, and rev-vdW-DF2 in 2 if every adsorbate crowds every other), and wrongly in 3 of the 11 that didn't. It was off by 78 K (16%; +58 K) in 18 lowest reported temperatures of growth, against 47 K for guessing, and by 267 K (50%; +255 K) in 8 of decomposition, or 126 K (24%; +37 K) with graphite, against 86 K. Temperatures outside 50 to 650 °C count as those ends, and without graphite 9 of the 15 precursors didn't decompose below 650 °C. Most of the processes that grew the metal burn the ligands of Ru, Rh or Ir, and none confirms the model's growth from a chloride, or of a silicide or an aluminide. The model also missed our pass mark on published processes for Co, Cu, Ni, Pt, W and four nitrides, with no silicide or aluminide among them. They were listed beforehand, but the model was then changed after runs on closely related cycles, and a few weren't calculated. In rev-vdW-DF2 it grew the metal in 13 of 15 that did (7 if every adsorbate crowds every other, and 4 in RPBE), though two of those were only a Cu precursor's own decomposition. The count stayed at 13 until more of nitrogen's steps were added, which made it 14, but that came after these results had been seen, so the gain is no test. It grew the metal in just 2 of 12 more that had been set aside as poorer tests. It grew a conducting nitride in 2 of 10 that did, and only from 450 °C. Of 28 that gave an oxide, another nitride or nothing, it wrongly grew the conductor in 11 (4 with that crowding), and nothing in 14. With O₂ or O₃ as the only co-reactant, all 12 processes of Co, Cu, Ni and W really gave oxides, but it gave the metal in 7. It was off by a mean 122 K (23% of the absolute temperature; +89 K with its sign) in 11 lowest reported temperatures of growth, most of all on the nitrides, against 79 K for guessing their median. In 11 temperatures of decomposition, many only bounds and none on Cu or Ni, it was off by 264 K (51%; +264 K), or 135 K (26%; +84 K) with graphite, against 66 K. Those figures count as 650 °C the 2 that didn't grow below that, and the 7 that didn't decompose (1 with graphite)."], "members": [{"member": "Rh(100)", "note": "With shared crowding, 325 K. The precursor's own deposition leaves 100 K of rev-vdW-DF2's window if its carbon can also become graphite with no barrier. At 250 °C rev-vdW-DF2 favours solid C after Rh(C2H4)2(acac), by 0.66 eV an atom; and RhO2 after O2, by 0.48 eV an atom. The model keeps such atoms on top, for another dose to remove, so a real film may be less pure, or that solid. The precursor's carbon has no sink in the model's main runs, so any that stays shuts the face, and limits the growth by assumption. A lack of deposition by the precursor alone, or a window's upper end, is therefore no sign that it's stable. In the other limit, if its carbon can also become graphite with no barrier, which may be too easy, the precursor alone first goes on depositing at 175 °C in rev-vdW-DF2. Only bare C atoms and chains become graphite, so any other fragments can jam the face, and delay that by over 100 K. RhO2 leaves as fast as its vapour pressure in the model allows at 350 to 425 °C in RPBE. That rate is an upper bound, and the pressure can be several powers of ten off, so any etching, onset or end of growth there is unsure. Up to 400 °C the film is etched as RhO2 in only some functionals (375 to 400 °C in RPBE), so that may be their error. At 375 °C that gas's vapour pressure is about 1e-17 Pa in rev-vdW-DF2, 1e-23 Pa in r²SCAN+rVV10, 1e-18 Pa in optB88-vdW and 1e-5 Pa in RPBE. Near or below the simulated amounts of O*, DFT's layers rebuild the face or react, so their saturation is unsure, and a real face may go on reacting.", "rev-vdW-DF2": 350.0, "r²SCAN+rVV10": 350.0, "optB88-vdW": 325.0, "RPBE": 0.0}, {"member": "Rh(111)", "note": "With shared crowding, 250 K. The precursor's own deposition leaves 75 K of rev-vdW-DF2's window if its carbon can also become graphite with no barrier. At 250 °C rev-vdW-DF2 favours solid C after Rh(C2H4)2(acac), by 1.03 eV an atom; and RhO2 after O2, by 0.38 eV an atom. The model keeps such atoms on top, for another dose to remove, so a real film may be less pure, or that solid. The precursor's carbon has no sink in the model's main runs, so any that stays shuts the face, and limits the growth by assumption. A lack of deposition by the precursor alone, or a window's upper end, is therefore no sign that it's stable. In the other limit, if its carbon can also become graphite with no barrier, which may be too easy, the precursor alone first goes on depositing at 150 °C in rev-vdW-DF2. Only bare C atoms and chains become graphite, so any other fragments can jam the face, and delay that by over 100 K. RhO2 leaves as fast as its vapour pressure in the model allows at 350 to 400 °C in RPBE. That rate is an upper bound, and the pressure can be several powers of ten off, so any etching, onset or end of growth there is unsure. Up to 400 °C the film is etched as RhO2 in only some functionals (375 to 400 °C in RPBE), so that may be their error. At 375 °C that gas's vapour pressure is about 1e-17 Pa in rev-vdW-DF2, 1e-23 Pa in r²SCAN+rVV10, 1e-18 Pa in optB88-vdW and 1e-5 Pa in RPBE.", "rev-vdW-DF2": 325.0, "r²SCAN+rVV10": 325.0, "optB88-vdW": 350.0, "RPBE": 0.0}, {"member": "Rh(211)", "note": "With shared crowding, 300 K. The precursor's own deposition leaves 75 K of rev-vdW-DF2's window if its carbon can also become graphite with no barrier. At 250 °C rev-vdW-DF2 favours solid C after Rh(C2H4)2(acac), by 0.89 eV an atom; and RhO2 after O2, by 0.48 eV an atom. The model keeps such atoms on top, for another dose to remove, so a real film may be less pure, or that solid. In the model all sites are alike, and each fragment and top has the best place that was found, so on this face every site can act as the step's edge, and the terraces have no paths of their own. The precursor's carbon has no sink in the model's main runs, so any that stays shuts the face, and limits the growth by assumption. A lack of deposition by the precursor alone, or a window's upper end, is therefore no sign that it's stable. In the other limit, if its carbon can also become graphite with no barrier, which may be too easy, the precursor alone first goes on depositing at 150 °C in rev-vdW-DF2. Only bare C atoms and chains become graphite, so any other fragments can jam the face, and delay that by over 100 K. RhO2 leaves as fast as its vapour pressure in the model allows at 350 to 425 °C in RPBE. That rate is an upper bound, and the pressure can be several powers of ten off, so any etching, onset or end of growth there is unsure. At 50 °C in RPBE the cycles don't settle, but swing, and their mean is given. Such swings need the model's uniform layer, and may not be real. Up to 400 °C the film is etched as RhO2 in only some functionals (375 to 400 °C in RPBE), so that may be their error. At 375 °C that gas's vapour pressure is about 1e-17 Pa in rev-vdW-DF2, 1e-23 Pa in r²SCAN+rVV10, 1e-18 Pa in optB88-vdW and 1e-5 Pa in RPBE. Near or below the simulated amounts of C* and O*, DFT's layers rebuild the face or react, so their saturation is unsure, and a real face may go on reacting.", "rev-vdW-DF2": 350.0, "r²SCAN+rVV10": 325.0, "optB88-vdW": 350.0, "RPBE": 0.0}], "agreement": {"margin": 25.0, "all methods but RPBE": {"on_each_member's_sign": {"agree": 3, "disagree": 0}, "on_each_pair's_order": {"agree": 0, "disagree": 0, "too_close_to_tell": 3}}, "all methods": {"on_each_member's_sign": {"agree": 0, "disagree": 0, "too_close_to_tell": 3}, "on_each_pair's_order": {"agree": 0, "disagree": 0, "too_close_to_tell": 3}}, "r²SCAN+rVV10 against rev-vdW-DF2": {"on_each_member's_sign": {"agree": 3, "disagree": 0}, "on_each_pair's_order": {"agree": 0, "disagree": 0, "too_close_to_tell": 3}, "mean_difference": -8.33, "mean_absolute_difference_as_percent_of_the_mean_size": 2.4, "mean_absolute_difference_in_changes_between_members_as_percent_of_their_mean_size": null}, "optB88-vdW against rev-vdW-DF2": {"on_each_member's_sign": {"agree": 3, "disagree": 0}, "on_each_pair's_order": {"agree": 0, "disagree": 0, "too_close_to_tell": 3}, "mean_difference": 0.0, "mean_absolute_difference_as_percent_of_the_mean_size": 4.9, "mean_absolute_difference_in_changes_between_members_as_percent_of_their_mean_size": null}, "RPBE against rev-vdW-DF2": {"on_each_member's_sign": {"agree": 0, "disagree": 0, "too_close_to_tell": 3}, "on_each_pair's_order": {"agree": 0, "disagree": 0, "too_close_to_tell": 3}, "mean_difference": -342.0, "mean_absolute_difference_as_percent_of_the_mean_size": 100.0, "mean_absolute_difference_in_changes_between_members_as_percent_of_their_mean_size": null}}}]}